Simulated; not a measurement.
{"material": "Pna2₁ BiInO₃(100) on F-43m ZnSe(110)", "family": "junctions of semiconductors and insulators", "design": {"substrate": "ZnSe", "film": "BiInO3", "fit": 1}, "method": "One abrupt interface between two stoichiometric slabs in vacuum, at 0 K, with the film strained to the substrate. Indices are on the axes of each space group's standard setting. Each crystal was relaxed beforehand in r²SCAN+rVV10 in VASP. The learned potential PET-MAD ranked its faces and endings, and with D3 chose the arrangement, and but for magnetic metals and some other magnets set the film's thinning and inner displacements and each slab's far face, which DFT holds as they are. r²SCAN+rVV10 in our DFT code (PAW, 480 eV, dipole correction) relaxed up to 6 Å on each side of the interface, and the same atoms of each slab alone, for up to three pairs of endings. The values are those of the pair with the highest work of separation less the cost of its two cuts, which is the potential's less what the bare slabs gain in DFT. Band edges are those of the unstrained bulk crystals in HSE06, plus any spin–orbit shift, lined up by the atoms' potentials in each slab's middle, and followed to the interface along any field there. The spin–orbit shifts of BiInO₃ are HSE06's own, on that build. They're how far the whole zone's edges move, against the mean potential, when the coupling is turned on. The spin–orbit shifts of ZnSe are from r²SCAN in VASP.", "check_against_measurements": {"summary": "The valence offsets were compared with published measurements on 103 pairs, whatever face was measured, and the conduction offsets on 40, many of them derived from measured gaps. They were 0.91 and 0.93 eV off (root mean square). Half of the valence offsets were within 0.38 eV, but 19 missed by over 1 eV, and the worst by 3.9 eV. Sorted afterwards, those with a face that is said to be made neutral by a partly filled plane, or with a warning of a field, did no better than predicting no change, and those with a gap of over 6 eV were about 1.2 eV off. The work and the dipole are unchecked. About a fifth of the library was added after this comparison: most of its magnets, ordered alloys and semimetals, every crystal of over 24 atoms, and those with Pr, Nd or a noble gas.", "properties": {"valence offset": {"bar": "missed, with a mean error in a change of 0.92 eV, against a bar of 0.35 and 1.76 for predicting no change", "least_change_taken_as_resolved": "0.95 eV"}, "conduction offset": {"bar": "missed, with a mean error in a change of 0.70 eV, against a bar of 0.35 and 1.42 for predicting no change", "least_change_taken_as_resolved": "0.95 eV"}}}, "known_limit": "Our DFT code often warns that a k-mesh, which is shifted off Γ, lacks the crystal's symmetry. For 107 bulk crystals with that warning, the HSE06 gaps were within 0.1 eV of VASP's. Its effect on the slabs is untested.", "warnings": ["Nothing tests how far the two crystals would react in time, or whether this interface could be grown. Other faces, endings or oxygen contents can give very different values."], "caution": "Some of these results are doubtful; see the notes after them.", "substrate": {"formula": "ZnSe", "space_group": "F-43m", "lattice_lengths_A": [5.645, 5.645, 5.645], "face": "(110)", "cells_in_the_ending": 1, "outer_planes_before_relaxing": "ZnSe, ZnSe at 2.0 Å", "on_the_relaxed_bare_face": "each element's outermost atom lies at a depth of 0.0 Å for Se and 0.6 Å for Zn", "hse06_gap_eV": 2.34, "r2scan_rvv10_gap_without_spin_orbit_coupling_eV": 1.87, "spin_orbit_coupling_included": true, "bare_ionisation_energy_eV": 6.18, "bare_electron_affinity_eV": 3.84}, "film": {"formula": "BiInO3", "space_group": "Pna2_1", "lattice_lengths_A": [5.972, 5.618, 8.322], "face": "(100)", "cells_in_the_ending": 1, "outer_planes_before_relaxing": "O₂, BiO at 0.9 Å, In₂O at 1.3 Å, Bi at 1.6 Å", "on_the_relaxed_bare_face": "each element's outermost atom lies at a depth of 0.0 Å for O, 0.5 Å for Bi and 1.1 Å for In", "note": "The lattice lengths are the unstrained crystal's, and the bare levels the strained film's.", "hse06_gap_eV": 3.68, "r2scan_rvv10_gap_without_spin_orbit_coupling_eV": 3.42, "spin_orbit_coupling_included": true, "bare_ionisation_energy_eV": 6.77, "bare_electron_affinity_eV": 3.09}, "fit": "1 cell of BiInO₃(100) on 2 of ZnSe(110), with [010] along [001], in 45.1 Å² and 110 atoms; the film is strained by +0.5% and −4.1% in the plane and +1.7% along its normal", "values": {"valence_offset_eV": -1.65, "conduction_offset_eV": -0.32, "work_of_separation_J_per_m2": 0.93, "shortest_distance_across_A": 1.98, "interface_dipole_eV": -1.06, "alignment": "staggered (type II), with the lower conduction edge in BiInO₃ and the higher valence edge in ZnSe"}, "standard_errors": {}, "definitions": {"valence_offset_eV": "The film's valence edge less the substrate's.", "conduction_offset_eV": "The film's conduction edge less the substrate's.", "work_of_separation_J_per_m2": "The energy to part the interface into two relaxed slabs, with the film still strained.", "shortest_distance_across_A": "The shortest distance between an atom of the substrate and one of the film.", "interface_dipole_eV": "How far joining raises the film's levels against the substrate's, from where a common vacuum level puts them."}, "search": ["the learned potential PET-MAD, with D3's dispersion, relaxed 32 placings, and has a work of separation of 0.94 J/m² for this one", "ZnSe ends, before relaxing and in one cell of its face, in ZnSe, ZnSe at 2.0 Å", "BiInO₃ ends, before relaxing and in one cell of its face, in O₂, BiO at 0.9 Å, In₂O at 1.3 Å, Bi at 1.6 Å"], "other_endings": [], "bonding": "shortest distance across 1.98 Å (O–Zn, the film's atom first); contacts within 1.17 times their covalent radii and 0.7 Å of both atoms' shortest: O–Zn 4.4 per nm² at 1.98–2.00 Å", "structure": {"cell_A": [[0.0, 5.645, 0.0], [-7.983, 0.0, 0.0], [0.0, 0.0, 53.76]], "symbols": "Zn Se Zn Se Zn Se Zn Se Zn Se Zn Se Zn Se Zn Se Zn Se Zn Se Zn Se Zn Se Zn Se Zn Se Zn Se Zn Se Zn Se Zn Se Zn Se Zn Se O O Bi O In In O Bi O O O O Bi O In In O Bi O O O O Bi O In In O Bi O O O O Bi O In In O Bi O O O O Bi O In In O Bi O O O O Bi O In In O Bi O O O O Bi O In In O Bi O O", "substrate_atoms": 40, "positions_from_the_learned_potential_A": [[-2.0, 3.24, 7.53], [-0.0, 4.36, 6.89], [-3.99, 5.63, 8.96], [-2.0, 1.41, 9.06], [-1.99, 2.83, 11.06], [-3.99, 4.25, 11.02], [-3.99, 0.0, 13.03], [-2.0, 1.41, 13.03], [-2.0, 2.82, 15.03], [-3.99, 4.23, 15.03], [-3.99, 0.0, 17.02], [-2.0, 1.41, 17.02], [-2.0, 2.82, 19.02], [-3.99, 4.23, 19.02], [-3.96, 0.01, 21.01], [-1.99, 1.44, 21.04], [-2.01, 2.79, 23.11], [-3.98, 4.22, 22.98], [-4.09, 0.01, 24.91], [-1.95, 1.36, 25.11], [-5.99, 3.24, 7.53], [-3.99, 4.36, 6.89], [-7.98, 5.63, 8.96], [-5.99, 1.41, 9.06], [-5.99, 2.83, 11.06], [-7.98, 4.25, 11.02], [0.0, 0.0, 13.03], [-5.99, 1.41, 13.03], [-5.99, 2.82, 15.03], [0.0, 4.23, 15.03], [0.0, 0.0, 17.02], [-5.99, 1.41, 17.02], [-5.99, 2.82, 19.02], [0.0, 4.23, 19.02], [-0.02, 5.64, 21.02], [-5.99, 1.38, 20.97], [-5.99, 2.82, 22.93], [-0.01, 4.22, 22.99], [-7.76, 0.09, 24.85], [-5.92, 1.63, 24.99], [-7.62, 2.67, 46.87], [-3.14, 2.69, 46.8], [-5.36, 3.59, 46.36], [-1.4, 0.04, 46.34], [-7.47, 0.88, 45.8], [-3.27, 0.89, 45.75], [-5.39, 1.57, 45.68], [-1.35, 3.57, 45.81], [-6.87, 4.65, 44.94], [-3.98, 4.69, 44.86], [-7.88, 1.83, 43.95], [-3.06, 1.75, 43.81], [-5.33, 0.82, 43.16], [-1.41, 4.45, 43.23], [-7.39, 3.71, 42.95], [-3.38, 3.7, 42.94], [-5.41, 2.97, 42.62], [-1.29, 0.9, 42.51], [-7.06, 5.57, 41.86], [-3.95, 5.45, 41.69], [-7.95, 2.62, 41.09], [-3.17, 2.78, 40.88], [-5.2, 3.7, 40.21], [-1.4, 0.15, 40.16], [-7.35, 0.85, 39.88], [-3.36, 0.87, 39.87], [-5.4, 1.56, 39.58], [-1.2, 3.67, 39.54], [-7.16, 4.58, 38.86], [-3.95, 4.74, 38.65], [-7.95, 1.92, 38.06], [-3.17, 1.76, 37.85], [-5.19, 0.84, 37.17], [-1.41, 4.39, 37.13], [-7.36, 3.69, 36.84], [-3.36, 3.67, 36.83], [-5.4, 2.97, 36.55], [-1.2, 0.88, 36.5], [-7.17, 5.6, 35.83], [-3.95, 5.45, 35.62], [-7.95, 2.62, 35.02], [-3.17, 2.78, 34.81], [-5.2, 3.7, 34.14], [-1.4, 0.15, 34.09], [-7.35, 0.85, 33.81], [-3.36, 0.87, 33.79], [-5.4, 1.56, 33.51], [-1.2, 3.67, 33.47], [-7.16, 4.58, 32.79], [-3.95, 4.74, 32.58], [-7.95, 1.92, 31.99], [-3.15, 1.75, 31.77], [-5.24, 0.82, 31.1], [-1.41, 4.37, 31.07], [-7.38, 3.65, 30.75], [-3.38, 3.64, 30.79], [-5.41, 2.99, 30.42], [-1.28, 0.83, 30.51], [-7.15, 5.6, 29.86], [-3.93, 5.39, 29.65], [-7.98, 2.71, 28.76], [-3.11, 2.83, 28.67], [-5.15, 3.65, 28.04], [-1.41, 0.1, 28.2], [-7.3, 0.82, 27.9], [-3.37, 0.82, 27.84], [-5.34, 1.5, 27.94], [-1.28, 3.77, 27.26], [-7.39, 4.83, 26.6], [-3.74, 4.75, 26.64]], "relaxed_positions_A": [[-2.0, 3.24, 7.53], [-0.0, 4.36, 6.89], [-3.99, 5.63, 8.96], [-2.0, 1.41, 9.06], [-1.99, 2.83, 11.06], [-3.99, 4.25, 11.02], [-3.99, 0.0, 13.03], [-2.0, 1.41, 13.03], [-2.0, 2.82, 15.03], [-3.99, 4.23, 15.03], [-3.99, 0.0, 17.02], [-2.0, 1.41, 17.02], [-2.0, 2.82, 19.02], [-3.99, 4.23, 19.02], [-3.97, 0.01, 21.0], [-1.99, 1.44, 21.04], [-2.02, 2.78, 23.11], [-3.99, 4.22, 22.97], [-4.09, -0.01, 24.91], [-1.96, 1.36, 25.13], [-5.99, 3.24, 7.53], [-3.99, 4.36, 6.89], [-7.98, 5.63, 8.96], [-5.99, 1.41, 9.06], [-5.99, 2.83, 11.06], [-7.98, 4.25, 11.02], [0.0, 0.0, 13.03], [-5.99, 1.41, 13.03], [-5.99, 2.82, 15.03], [0.0, 4.23, 15.03], [0.0, 0.0, 17.02], [-5.99, 1.41, 17.02], [-5.99, 2.82, 19.02], [0.0, 4.23, 19.02], [-0.02, 5.64, 21.01], [-5.99, 1.38, 20.98], [-6.0, 2.82, 22.93], [-0.02, 4.22, 23.0], [-7.76, 0.07, 24.87], [-5.92, 1.62, 25.0], [-7.62, 2.69, 46.87], [-3.14, 2.7, 46.8], [-5.36, 3.61, 46.36], [-1.4, 0.05, 46.35], [-7.47, 0.9, 45.81], [-3.27, 0.9, 45.76], [-5.39, 1.58, 45.68], [-1.35, 3.59, 45.81], [-6.87, 4.66, 44.94], [-3.98, 4.7, 44.87], [-7.88, 1.85, 43.96], [-3.06, 1.76, 43.82], [-5.33, 0.83, 43.17], [-1.41, 4.46, 43.24], [-7.39, 3.72, 42.96], [-3.38, 3.71, 42.95], [-5.41, 2.99, 42.63], [-1.29, 0.92, 42.52], [-7.06, 5.59, 41.87], [-3.95, 5.46, 41.69], [-7.95, 2.64, 41.1], [-3.18, 2.8, 40.89], [-5.2, 3.72, 40.22], [-1.4, 0.17, 40.17], [-7.35, 0.86, 39.89], [-3.36, 0.88, 39.87], [-5.4, 1.58, 39.59], [-1.2, 3.69, 39.54], [-7.16, 4.59, 38.87], [-3.95, 4.76, 38.66], [-7.95, 1.93, 38.07], [-3.17, 1.77, 37.86], [-5.19, 0.86, 37.18], [-1.41, 4.4, 37.14], [-7.36, 3.71, 36.85], [-3.36, 3.68, 36.84], [-5.4, 2.99, 36.55], [-1.2, 0.9, 36.51], [-7.17, 5.62, 35.83], [-3.95, 5.46, 35.62], [-7.95, 2.64, 35.03], [-3.18, 2.8, 34.82], [-5.2, 3.72, 34.14], [-1.4, 0.17, 34.1], [-7.35, 0.86, 33.82], [-3.36, 0.88, 33.8], [-5.4, 1.58, 33.52], [-1.2, 3.69, 33.47], [-7.16, 4.59, 32.8], [-3.95, 4.76, 32.59], [-7.95, 1.93, 31.99], [-3.16, 1.77, 31.79], [-5.23, 0.84, 31.09], [-1.41, 4.39, 31.08], [-7.37, 3.67, 30.75], [-3.37, 3.66, 30.79], [-5.4, 3.01, 30.43], [-1.27, 0.84, 30.51], [-7.16, 5.61, 29.86], [-3.9, 5.41, 29.66], [-7.99, 2.7, 28.78], [-3.12, 2.83, 28.69], [-5.14, 3.65, 28.04], [-1.41, 0.11, 28.21], [-7.3, 0.83, 27.9], [-3.36, 0.83, 27.83], [-5.34, 1.5, 27.95], [-1.28, 3.78, 27.27], [-7.4, 4.82, 26.62], [-3.74, 4.74, 26.64]], "largest_force_eV_per_A": 0.061}, "notes_on_the_results": {"warnings": ["The comparison with measurements had no search of the whole zone, and took every spin–orbit shift from r²SCAN, so it doesn't test how the edges of BiInO₃ are found here."]}, "run_times": ["structure search with the learned potential PET-MAD and D3 (110 atoms): 363 s on 16 vCPUs (AMD EPYC).", "r²SCAN+rVV10 potentials and edges of a bulk crystal in our DFT code, 2 runs (2 to 20 atoms): 5 to 10 s each on 16 vCPUs (AMD EPYC, Intel Xeon).", "HSE06 band edges of a bulk crystal in our DFT code (2 atoms): 6 s on 16 vCPUs (AMD EPYC).", "HSE06 band edges of a bulk crystal in our DFT code (20 atoms): 13 s on 60 vCPUs (AMD EPYC).", "r²SCAN+rVV10 relaxation of a slab in our DFT code, 3 runs (40 to 110 atoms): 29 to 300 s each on 16 vCPUs (AMD EPYC).", "r²SCAN+rVV10 single point of a slab in our DFT code, 3 runs (40 to 110 atoms): 30 to 191 s each on 16 vCPUs (AMD EPYC, Intel Xeon).", "HSE06 band edges of ZnSe, at listed points and over the zone, in our DFT code (2 atoms): 10 s on 16 vCPUs (Intel Xeon).", "HSE06 band edges of BiInO₃, at listed points and over the zone, in our DFT code (20 atoms): 39 s on 16 vCPUs (Intel Xeon).", "HSE06 band edges of BiInO₃ over the zone, without and with spin–orbit coupling, each started from r²SCAN, in our DFT code (20 atoms): 426 s on 16 vCPUs (Intel Xeon)."]}